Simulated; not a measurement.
{"property": "how strain changes a point defect's energies", "host": "zinc-blende InP", "formula": "InP", "defect": "S on a site of P paired with an interstitial H", "symbol": "S_P–H_i", "method": "Plane-wave PAW DFT, in a supercell of 256 sites with one k-point away from Γ, Gaussian smearing of 0.01 eV and no symmetry, at 0 K and without vibrations, dispersion or spin–orbit coupling. Each charge starts from its own lowest site, structure and spin, which a search of many sites, rebonded shapes and random moves had found in r²SCAN and HSE06, without strain and with an older build. HSE06 relaxed the atoms to 0.005 eV/Å without strain, and to 0.01 at each strain of the series. DD-r²SCAN and r²SCAN each moved the atoms again, without strain. Each method has its own lattice and elastic constants, and its cutoff's middle is 510 eV in HSE06, 570 eV in DD-r²SCAN and 570 eV in r²SCAN. DD-r²SCAN is a dielectric-dependent global hybrid on r²SCAN, whose 10.3% of exact exchange is the inverse of r²SCAN's optical permittivity. Each relaxed cell was searched for lower electronic states. A strained one starts from the unstrained structure and magnetic order, so another form may come lower under strain. Dipoles come from the stress less the perfect supercell's, averaged over the defect's own symmetry. Charged formation energies have Kumagai and Oba's correction, with r²SCAN's static permittivity and its slope in the strain. Their dipoles take the band edge's own slope, in place of the program's estimated offset.", "known_error": "Against measurements, and as a share of their mean size, HSE06 missed the volumes of 12 dopants in Si, Ge, GaAs and diamond by 20% on average, the pressure shifts of 16 levels in Si, Ge, GaAs and InP by 19%, and the traceless dipoles of 6 defects in Si and diamond by 26%, with every clear sign right. Most of those levels' shifts are largely the band's own. No other host was checked, and so no oxide or nitride.", "definitions": "Strain and stress are positive in tension. The conventional cell's a lies along x and its b in the plane of x and y, and tensors are listed as xx, yy, zz, yz, xz and xy. The elastic dipole is minus the formation energy's slope in the strain, with the atoms' chemical potentials fixed. The relaxation volume is that energy's slope in the pressure, where 1 Å³ is 6.24 meV/GPa. It's the crystal's change of volume at a fixed number of sites. An atom's listed neighbours are only its nearest, and may leave out bonds that are over about a tenth longer. A charged defect's values depend on where its electrons go, and have the Fermi level tied to the valence band's top unless they name the conduction band. Where a strain splits either edge, dipoles and slopes take its mean, while the series takes the highest valence state and the lowest conduction one. Under biaxial strain the crystal is a film on the named plane with a free face, and under uniaxial stress a bar along the named direction with free sides, both by linear elasticity. Slopes are for the printed orientation under each equivalent plane or direction. The series takes at each sign the one that lowers the energy most, as if the defect could turn. Each charge is oriented and turned by itself, so the difference of two charges' printed slopes needn't be a level's.", "notes": ["At the charge +2: In the search this pair lay above its separated parts at every Fermi level, so it isn't bound, and would last only while they can't move.", "At a biaxial strain of -2% in HSE06, the charge +2 may have changed its form, as an atom moved 0.31 Å."], "host_crystal": {"space_group": "F-43m", "a_b_c_Å": {"HSE06": [5.902, 5.902, 5.902], "DD-r²SCAN": [5.892, 5.892, 5.892], "r²SCAN": [5.907, 5.907, 5.907]}, "volume_per_atom_Å3": {"HSE06": 25.7, "DD-r²SCAN": 25.57, "r²SCAN": 25.76}, "bulk_modulus_GPa": {"HSE06": 69, "DD-r²SCAN": 71, "r²SCAN": 68}, "elastic_constants_in_HSE06_GPa": {"C11": 100, "C12": 54, "C44": 47}, "band_gap_eV": {"HSE06": 1.36, "DD-r²SCAN": 1.53, "r²SCAN": 1.03}, "gap_under_pressure_meV_per_GPa": {"HSE06": 88.6, "DD-r²SCAN": 87.6, "r²SCAN": 85.4}, "dipole_to_add_per_unit_charge_for_the_conduction_band_in_HSE06_eV": [6.1, 6.1, 6.1, 0.0, 0.0, 0.0]}, "states": [{"charge": 2, "net_spin_μB": 0, "structure_in_HSE06": {"point_group_within_0.04_Å": "m", "in_words": "One S has 4 In at 2.54 to 2.70 Å, and lies on a site of P, which in the perfect crystal has 4 neighbours at a mean 2.56 Å. One H lies between the sites, with 1 P at 1.42 Å. The host's other largest moves are In by 0.65 Å and P by 0.37 Å.", "nearest_atoms_Å": ["S 1.18 0.27 -1.18", "H -1.18 -0.27 1.18", "P -2.02 0.50 2.02", "In 0.00 -1.64 0.00", "In 2.73 -1.27 -2.73", "In -0.42 1.83 -2.70", "In 2.70 1.83 0.42"]}, "Bader_charges_and_volumes_in_HSE06": "S -1.00 e and 31.0 Å³; H -0.55 e and 9.3 Å³; the perfect host's In +0.99 e and 21.4 Å³; the perfect host's P -0.99 e and 30.0 Å³", "elastic_dipole_eV": {"HSE06": [7.9, 7.9, 7.9, 1.2, -0.9, -1.2], "DD-r²SCAN": [7.9, 7.9, 7.9, 1.1, -0.8, -1.1], "r²SCAN": [7.8, 7.8, 7.8, 1.0, -0.8, -1.0]}, "relaxation_volume_Å3": {"HSE06": 18.3, "DD-r²SCAN": 17.8, "r²SCAN": 18.3}, "relaxation_volume_with_the_Fermi_level_at_the_conduction_band_Å3": {"HSE06": 46.7, "DD-r²SCAN": 45.8, "r²SCAN": 45.7}, "slopes_of_the_formation_energy": {"meV_per_%_of_biaxial_strain": {"(0 0 1), (1 0 0)": {"HSE06": -73, "DD-r²SCAN": -72, "r²SCAN": -70}, "(0 1 0)": {"HSE06": -75, "DD-r²SCAN": -72, "r²SCAN": -72}}, "meV_per_%_of_strain_under_uniaxial_stress": {"[1 1 0], [0 1 -1]": {"HSE06": -24, "DD-r²SCAN": -25, "r²SCAN": -25}, "[1 -1 0], [0 1 1]": {"HSE06": -48, "DD-r²SCAN": -46, "r²SCAN": -45}, "[1 0 -1]": {"HSE06": -46, "DD-r²SCAN": -44, "r²SCAN": -43}, "[1 0 1]": {"HSE06": -28, "DD-r²SCAN": -28, "r²SCAN": -28}}}}, {"charge": 0, "net_spin_μB": 0, "structure_in_HSE06": {"point_group_within_0.04_Å": "3m", "in_words": "One H lies between the sites, with 1 In at 1.86 Å. One S has 3 In at 2.57 Å, and lies on a site of P, which in the perfect crystal has 4 neighbours at a mean 2.56 Å. The host's other largest moves are In by 0.73 Å.", "nearest_atoms_Å": ["H 1.49 -1.49 -1.49", "S -1.49 1.49 1.49", "In 0.42 -0.42 -0.41", "In -2.98 2.98 0.01", "In -2.98 0.01 2.98", "In -0.01 2.98 2.98"]}, "Bader_charges_and_volumes_in_HSE06": "H -0.51 e and 7.5 Å³; S -1.00 e and 32.1 Å³", "elastic_dipole_eV": {"HSE06": [2.6, 2.6, 2.6, 0.4, -0.4, -0.4], "DD-r²SCAN": [2.6, 2.6, 2.6, 0.4, -0.4, -0.4], "r²SCAN": [2.4, 2.4, 2.4, 0.3, -0.3, -0.3]}, "relaxation_volume_Å3": {"HSE06": 6.1, "DD-r²SCAN": 5.8, "r²SCAN": 5.7}, "slopes_of_the_formation_energy": {"meV_per_%_of_biaxial_strain": {"(0 0 1), (0 1 0), (1 0 0)": {"HSE06": -24, "DD-r²SCAN": -23, "r²SCAN": -22}}, "meV_per_%_of_strain_under_uniaxial_stress": {"[1 1 0], [0 1 -1], [1 0 1]": {"HSE06": -8, "DD-r²SCAN": -8, "r²SCAN": -8}, "[1 -1 0], [1 0 -1], [0 1 1]": {"HSE06": -16, "DD-r²SCAN": -15, "r²SCAN": -14}}}}], "levels": [{"transition": "(+2/0)", "above_the_valence_band_eV": {"HSE06": 0.83, "DD-r²SCAN": 0.81, "r²SCAN": 0.57}, "growth_of_its_distance_from_the_valence_band_meV_per_GPa": {"HSE06": -38, "DD-r²SCAN": -37, "r²SCAN": -39}, "growth_of_its_distance_from_the_conduction_band_meV_per_GPa": {"HSE06": 127, "DD-r²SCAN": 125, "r²SCAN": 125}}], "agreement_of_the_methods": "Each of the defect's volumes and slopes has 3 methods. Of the 13 that aren't close to zero, they agree on every sign, and their range is a median 4% of the largest size. They agree on the order of the charges' volumes.", "series_in_HSE06": {"hydrostatic_pressure": {"volume_change_%": [-1.5, 0.0, 1.5], "pressure_GPa": [1.08, 0.0, -1.0], "band_gap_eV": [1.456, 1.364, 1.272], "charge_+2": {"change_in_formation_energy_meV": [120, 0, -118], "the_same_at_the_conduction_band_meV": [303, 0, -302], "mean_distance_from_S_to_its_4_nearest_In_Å": [2.64, 2.656, 2.672], "mean_distance_from_H_to_its_1_nearest_P_Å": [1.422, 1.423, 1.424]}, "charge_0": {"change_in_formation_energy_meV": [38, 0, -41], "mean_distance_from_H_to_its_1_nearest_In_Å": [1.869, 1.861, 1.856], "mean_distance_from_S_to_its_3_nearest_In_Å": [2.565, 2.573, 2.581]}, "(+2/0)_above_the_valence_band_eV": [0.788, 0.829, 0.867]}, "biaxial_strain_on_(0 0 1)_unless_another_is_named": {"strain_%": [-2.0, -1.0, 0.0, 1.0, 2.0], "stress_GPa": [-2.05, -0.99, 0.0, 0.94, 1.82], "volume_change_per_unit_strain": 0.93, "band_gap_eV": [1.398, 1.384, 1.364, 1.24, 1.119], "rise_of_the_valence_top_beyond_its_mean_slope_meV": [75, 36, 0, 66, 127], "what_spin–orbit_coupling_would_add_to_that_rise_meV": [-3, -2, 0, -21, -28], "charge_+2": {"plane": ["(0 0 1)", "(0 0 1)", null, "(0 1 0)", "(0 1 0)"], "change_in_formation_energy_meV": [272, 139, 0, 52, 86], "the_same_at_the_conduction_band_meV": [340, 179, 0, -196, -404], "mean_distance_from_S_to_its_4_nearest_In_Å": [2.633, 2.645, 2.656, 2.663, 2.671], "mean_distance_from_H_to_its_1_nearest_P_Å": [1.422, 1.422, 1.423, 1.424, 1.424]}, "charge_0": {"change_in_formation_energy_meV": [47, 24, 0, -24, -49], "mean_distance_from_H_to_its_1_nearest_In_Å": [1.869, 1.864, 1.861, 1.859, 1.854], "mean_distance_from_S_to_its_3_nearest_In_Å": [2.563, 2.568, 2.573, 2.578, 2.583]}, "(+2/0)_above_the_valence_band_eV": [0.716, 0.771, 0.829, 0.79, 0.761]}, "uniaxial_stress_along_[1 1 0]_unless_another_is_named": {"strain_%": [-1.0, 0.0, 1.0], "stress_GPa": [-0.97, 0.0, 0.94], "volume_change_per_unit_strain": 0.46, "band_gap_eV": [1.339, 1.364, 1.302], "rise_of_the_valence_top_beyond_its_mean_slope_meV": [51, 0, 32], "what_spin–orbit_coupling_would_add_to_that_rise_meV": [-18, 0, -8], "charge_+2": {"direction": ["[1 1 0]", null, "[1 -1 0]"], "change_in_formation_energy_meV": [127, 0, 13], "the_same_at_the_conduction_band_meV": [76, 0, -111], "mean_distance_from_S_to_its_4_nearest_In_Å": [2.651, 2.656, 2.663], "mean_distance_from_H_to_its_1_nearest_P_Å": [1.423, 1.423, 1.424]}, "charge_0": {"direction": ["[1 1 0]", null, "[1 -1 0]"], "change_in_formation_energy_meV": [7, 0, -18], "mean_distance_from_H_to_its_1_nearest_In_Å": [1.864, 1.861, 1.861], "mean_distance_from_S_to_its_3_nearest_In_Å": [2.568, 2.573, 2.573]}, "(+2/0)_above_the_valence_band_eV": [0.769, 0.829, 0.813]}}, "run_times": ["HSE06 relaxation and search for lower states of the perfect supercell, in the DFT code (256 atoms): 87 s on one H200.", "HSE06 relaxation and search for lower states, in the DFT code, 2 runs (257 atoms): 109 to 121 s each on one H100.", "HSE06 relaxations and searches for lower states under strain of the perfect supercell, in the DFT code, 4 runs (256 atoms): 165 to 314 s each on one H200.", "HSE06 relaxations and searches for lower states under strain of the perfect supercell, in the DFT code (256 atoms): 186 s on one H100.", "HSE06 relaxations and searches for lower states under strain, in the DFT code, 2 runs (257 atoms): 806 to 829 s each on one H100.", "DD-r²SCAN relaxation and search for lower states of the perfect supercell, in the DFT code (256 atoms): 119 s on one H200.", "DD-r²SCAN relaxation and search for lower states, in the DFT code, 2 runs (257 atoms): 142 to 151 s each on one H100.", "r²SCAN relaxation and search for lower states of the perfect supercell, in the DFT code (256 atoms): 238 s on 32 vCPUs (AMD EPYC).", "r²SCAN relaxation and search for lower states, in the DFT code, 2 runs (257 atoms): 405 to 498 s each on 32 vCPUs (AMD EPYC 9755, Intel Xeon 6975P-C)."]}